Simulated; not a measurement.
{"material": "I4/mcm Nb₅Ge₃(110) on Pnma SrH₂(100)", "family": "metals on semiconductors and insulators", "design": {"substrate": "SrH2", "film": "Nb5Ge3", "fit": 1}, "method": "One abrupt interface between two stoichiometric slabs in vacuum, at 0 K, with the film strained to the substrate. Indices are on the axes of each space group's standard setting. Each crystal was relaxed beforehand in r²SCAN+rVV10 in VASP. The learned potential PET-MAD ranked its faces and endings, and with D3 chose the arrangement, and but for magnetic metals and some other magnets set the film's thinning and inner displacements and each slab's far face, which DFT holds as they are. r²SCAN+rVV10 in our DFT code (PAW, 480 eV, dipole correction) relaxed up to 6 Å on each side of the interface, and the same atoms of each slab alone, for up to three pairs of endings. The values are those of the pair with the highest work of separation less the cost of its two cuts, which is the potential's less what the bare slabs gain in DFT. Band edges are those of the unstrained bulk crystals in HSE06, plus any spin–orbit shift from r²SCAN in VASP, lined up by the atoms' potentials in each slab's middle, and followed to the interface along any field there.", "check_against_measurements": {"summary": "The barriers were compared with published measurements on 249 pairs, whatever face was measured and with a pair's two barriers related by its measured gap, and were 0.45 eV off for electrons and 0.53 for holes (root mean square), with the largest misses on wide gaps. Their differences between two substrates under one metal beat predicting none, though for electrons only narrowly without the gaps of over 5 eV, but those between two metals on one substrate didn't: they were 0.44 eV off against 0.38, though 70% of those measured at 0.2 eV or more had the right sign. The works were compared with those of 62 pairs, mostly from liquid drops on ceramics or glass and then raised by 28% (the median by which the solid metals' calculated surface energies exceed their liquids' measured surface tensions), and were 0.76 J/m² too high on average, most of all on nitrides, SiC and diamond, and their differences were worse than predicting none (1.04 against 0.54 J/m²). The dipole is unchecked. Where two metals' barriers were calculated to differ by 0.65 eV or more, the measured difference was typically a third of that, so a ranking of metals is the calculation's, and may not hold in real contacts. The 25 electron barriers that were calculated at 0.6 eV or less, with 1.5 eV or more for holes, were 0.5 eV too low on average. About a fifth of the library was added after this comparison: most of its magnets, ordered alloys and semimetals, every crystal of over 24 atoms, and those with Pr, Nd or a noble gas. Eleven electron barriers with those metals, seven of them Cr's, were then 0.77 eV off, or 0.43 without Cr on BN, which was 2.2 eV too low. Three more were stopped unfinished.", "properties": {"electron barrier": {"bar": "missed, with an error in a change of substrate of 0.63 eV, against a bar of 0.40 and 1.31 for predicting no change", "least_change_taken_as_resolved": "0.65 eV"}, "hole barrier": {"bar": "missed, with an error in a change of substrate of 0.80 eV, against a bar of 0.40 and 1.71 for predicting no change", "least_change_taken_as_resolved": "0.8 eV"}}, "failed": {"a barrier's change between two metals on one substrate": "an error of 0.44 eV, against a bar of 0.40 and 0.38 for predicting no change", "work of separation": "an error in a change of 1.04 J/m², against a bar of 0.45 and 0.54 for predicting no change"}}, "known_limit": "Against measurements of liquid metals on crystals with a gap, this method's works of separation did worse than predicting no change. They are those of ideal, clean faces, and can be many times the measured ones, above all on diamond, SiC and nitrides.", "warnings": ["Nothing tests how far the two crystals would react in time, or whether this interface could be grown. Other faces, endings or oxygen contents can give very different values."], "caution": "Some of these results are doubtful; see the notes after them.", "substrate": {"formula": "SrH2", "space_group": "Pnma", "lattice_lengths_A": [6.319, 3.831, 7.287], "face": "(100)", "cells_in_the_ending": 1, "outer_planes_before_relaxing": "H, H at 0.8 Å, Sr₂ at 1.4 Å, H at 2.1 Å", "on_the_relaxed_bare_face": "each element's outermost atom lies at a depth of 0.0 Å for H and 0.9 Å for Sr", "hse06_gap_eV": 4.21, "r2scan_rvv10_gap_without_spin_orbit_coupling_eV": 3.66, "spin_orbit_coupling_included": true, "bare_ionisation_energy_eV": 5.83, "bare_electron_affinity_eV": 1.62}, "film": {"formula": "Nb5Ge3", "space_group": "I4/mcm", "lattice_lengths_A": [10.162, 10.162, 5.123], "face": "(110)", "cells_in_the_ending": 1, "outer_planes_before_relaxing": "Nb₂Ge, Nb₂ at 1.1 Å, Nb₂Ge₂ at 2.5 Å", "on_the_relaxed_bare_face": "each element's outermost atom lies at a depth of 0.0 Å for Ge and 0.1 Å for Nb", "note": "The lattice lengths are the unstrained crystal's, and the bare levels the strained film's.", "bare_work_function_eV": 3.86}, "fit": "3 cells of Nb₅Ge₃(110) on 4 of SrH₂(100), with [1-1-3] along [021], in 111.7 Å² and 240 atoms; the film is strained by +1.4% and −0.3% in the plane and −0.2% along its normal", "values": {"electron_barrier_eV": 0.97, "hole_barrier_eV": 3.24, "work_of_separation_J_per_m2": 2.05, "shortest_distance_across_A": 1.92, "interface_dipole_eV": 1.27}, "standard_errors": {}, "definitions": {"electron_barrier_eV": "The substrate's conduction edge less the Fermi level.", "hole_barrier_eV": "The Fermi level less the substrate's valence edge.", "work_of_separation_J_per_m2": "The energy to part the interface into two relaxed slabs, with the film still strained.", "shortest_distance_across_A": "The shortest distance between an atom of the substrate and one of the film.", "interface_dipole_eV": "How far joining raises the film's levels against the substrate's, from where a common vacuum level puts them."}, "search": ["the learned potential PET-MAD, with D3's dispersion, relaxed 30 placings of 3 pairs of endings, and has a work of separation of 2.09 J/m² for this one", "SrH₂ ends, before relaxing and in one cell of its face, in H, H at 0.8 Å, Sr₂ at 1.4 Å, H at 2.1 Å", "Nb₅Ge₃ ends, before relaxing and in one cell of its face, in Nb₂Ge, Nb₂ at 1.1 Å, Nb₂Ge₂ at 2.5 Å"], "other_endings": ["in the same DFT with Nb₅Ge₃ ending in Ge, Nb₂Ge at 1.1 Å, Nb₂ at 2.1 Å (the cut goes through a plane of Ge₂, and leaves it partly filled, with Ge), which ranks 0.43 J/m² behind: electron barrier 1.31 eV, hole barrier 2.90 eV, dipole +1.62 eV and work of separation 1.57 J/m², with a bare work function of 4.55 eV for Nb₅Ge₃ and Ge–H nearest across (its joined cell's furthest atom, of H, moved 2.38 Å; less sure, for a rearranged joined cell and the start of a reaction or of mixing)", "in the same DFT with Nb₅Ge₃ ending in Ge₂, Nb₂Ge at 1.1 Å, Nb₂ at 2.1 Å, which ranks 0.65 J/m² behind: electron barrier 1.90 eV, hole barrier 2.31 eV, dipole +1.32 eV and work of separation 1.40 J/m², with a bare work function of 4.85 eV for Nb₅Ge₃ and Ge–H nearest across (its joined cell's furthest atom, of H, moved 1.48 Å; less sure, for a rearranged joined cell)"], "bonding": "shortest distance across 1.92 Å (Nb–H, the film's atom first); contacts within 1.17 times their covalent radii and 0.7 Å of both atoms' shortest: Nb–H 10.7 per nm² at 1.92–2.02 Å, Ge–Sr 3.6 per nm² at 3.00–3.54 Å, Nb–Sr 2.7 per nm² at 3.36–3.85 Å", "structure": {"cell_A": [[7.663, 7.287, 0.0], [-7.663, 7.287, 0.0], [0.0, 0.0, 46.08]], "symbols": "H H Sr Sr H H H H Sr Sr H H H H Sr Sr H H H H Sr Sr H H H H Sr Sr H H H H Sr Sr H H H H Sr Sr H H H H Sr Sr H H H H Sr Sr H H H H Sr Sr H H H H Sr Sr H H H H Sr Sr H H H H Sr Sr H H H H Sr Sr H H H H Sr Sr H H H H Sr Sr H H H H Sr Sr H H H H Sr Sr H H H H Sr Sr H H H H Sr Sr H H H H Sr Sr H H H H Sr Sr H H H H Sr Sr H H H H Sr Sr H H Ge Ge Nb Nb Ge Nb Nb Nb Nb Ge Ge Nb Nb Ge Nb Nb Ge Ge Nb Nb Ge Nb Nb Nb Nb Ge Ge Nb Nb Ge Nb Nb Ge Ge Nb Nb Ge Nb Nb Nb Nb Ge Ge Nb Nb Ge Nb Nb Ge Ge Nb Nb Ge Nb Nb Nb Nb Ge Ge Nb Nb Ge Nb Nb Ge Ge Nb Nb Ge Nb Nb Nb Nb Ge Ge Nb Nb Ge Nb Nb Ge Ge Nb Nb Ge Nb Nb Nb Nb Ge Ge Nb Nb Ge Nb Nb", "substrate_atoms": 144, "positions_from_the_learned_potential_A": [[-0.95, 12.27, 6.66], [-0.95, 7.91, 6.93], [4.8, 6.36, 7.53], [-0.95, 10.14, 7.88], [-2.87, 11.37, 8.47], [-2.87, 8.55, 9.12], [-0.95, 13.25, 9.5], [-0.96, 10.4, 10.29], [-2.87, 11.76, 10.86], [-0.96, 8.08, 10.95], [4.79, 6.77, 11.59], [-2.87, 9.63, 12.32], [-0.96, 12.23, 12.66], [-0.96, 7.8, 13.41], [4.79, 6.47, 14.0], [-0.96, 10.11, 14.14], [-2.87, 11.45, 14.73], [-2.87, 8.58, 15.48], [-0.96, 13.28, 15.82], [-0.96, 10.41, 16.57], [-2.87, 11.75, 17.16], [-0.96, 8.11, 17.3], [4.79, 6.77, 17.89], [-2.87, 9.63, 18.64], [-0.96, 12.23, 18.98], [-0.97, 7.8, 19.77], [4.77, 6.45, 20.32], [-0.96, 10.12, 20.36], [-2.86, 11.39, 20.98], [-3.07, 8.63, 22.1], [-1.08, 13.35, 22.22], [-1.04, 10.44, 22.74], [-2.91, 11.78, 23.4], [-0.96, 8.24, 23.76], [3.04, 6.08, 24.32], [-3.32, 9.32, 25.52], [2.88, 4.98, 6.66], [-4.78, 7.91, 6.93], [0.97, 6.36, 7.53], [2.88, 2.85, 7.88], [0.96, 4.08, 8.47], [0.96, 1.27, 9.12], [2.88, 5.96, 9.5], [2.88, 3.11, 10.29], [0.96, 4.47, 10.86], [-4.79, 8.08, 10.95], [0.96, 6.77, 11.59], [0.96, 2.35, 12.32], [2.87, 4.94, 12.66], [-4.79, 7.8, 13.41], [0.96, 6.47, 14.0], [2.87, 2.82, 14.14], [0.96, 4.16, 14.73], [0.96, 1.3, 15.48], [2.87, 5.99, 15.82], [2.87, 3.13, 16.57], [0.96, 4.46, 17.16], [-4.79, 8.11, 17.3], [0.96, 6.77, 17.89], [0.96, 2.35, 18.64], [2.87, 4.94, 18.98], [-4.79, 7.83, 19.73], [0.97, 6.45, 20.31], [2.86, 2.85, 20.43], [0.93, 4.12, 21.0], [1.12, 1.28, 22.06], [2.87, 5.49, 21.89], [2.81, 3.09, 24.15], [0.98, 4.63, 23.4], [-4.8, 7.78, 24.04], [1.38, 7.15, 25.57], [1.4, 1.91, 25.59], [-4.79, 4.98, 6.66], [2.88, 7.91, 6.93], [0.97, 13.65, 7.53], [2.88, 10.14, 7.88], [0.96, 11.37, 8.47], [0.96, 8.55, 9.12], [-4.79, 5.96, 9.5], [2.88, 10.4, 10.29], [0.96, 11.76, 10.86], [2.88, 8.08, 10.95], [-6.7, 6.77, 11.59], [0.96, 9.63, 12.32], [-4.79, 4.94, 12.66], [2.87, 7.8, 13.41], [-6.7, 6.47, 14.0], [2.87, 10.11, 14.14], [0.96, 11.45, 14.73], [0.96, 8.58, 15.48], [-4.79, 5.99, 15.82], [2.87, 10.41, 16.57], [0.96, 11.75, 17.16], [2.87, 8.11, 17.3], [-6.7, 6.77, 17.89], [0.96, 9.63, 18.64], [-4.79, 4.94, 18.98], [2.87, 7.78, 19.74], [-6.69, 6.5, 20.3], [2.88, 10.08, 20.41], [0.95, 11.46, 20.9], [1.02, 8.48, 22.01], [-4.78, 6.0, 22.2], [2.88, 10.55, 22.75], [0.9, 11.77, 23.26], [2.9, 8.61, 24.12], [0.7, 13.86, 24.43], [0.73, 9.79, 24.55], [-0.95, 4.98, 6.66], [6.71, 7.91, 6.93], [-2.87, 6.36, 7.53], [-0.95, 2.85, 7.88], [-2.87, 4.08, 8.47], [4.79, 8.55, 9.12], [-0.95, 5.96, 9.5], [-0.96, 3.11, 10.29], [-2.87, 4.47, 10.86], [6.71, 8.08, 10.95], [-2.87, 6.77, 11.59], [4.79, 9.63, 12.32], [-0.96, 4.94, 12.66], [6.7, 7.8, 13.41], [-2.87, 6.47, 14.0], [-0.96, 2.82, 14.14], [-2.87, 4.16, 14.73], [4.79, 8.58, 15.48], [-0.96, 5.99, 15.82], [-0.96, 3.13, 16.57], [-2.87, 4.46, 17.16], [6.7, 8.11, 17.3], [-2.87, 6.77, 17.89], [4.79, 9.63, 18.64], [-0.96, 4.94, 18.98], [6.71, 7.8, 19.77], [-2.89, 6.51, 20.3], [-0.96, 2.83, 20.38], [-2.86, 4.18, 20.9], [4.77, 8.55, 21.96], [-0.86, 6.09, 22.23], [-0.83, 3.19, 22.76], [-2.82, 4.49, 23.25], [-0.94, 0.96, 23.73], [-2.64, 6.57, 24.43], [5.02, 9.8, 24.52], [-3.55, 8.22, 39.42], [-1.0, 8.22, 39.42], [5.4, 6.07, 38.38], [-2.27, 10.37, 38.38], [2.84, 4.57, 38.32], [-4.83, 9.31, 37.28], [2.84, 7.12, 37.28], [4.11, 4.58, 35.9], [-0.99, 11.86, 35.9], [5.39, 6.99, 35.87], [-2.28, 9.45, 35.88], [2.83, 7.14, 34.43], [-4.83, 9.29, 34.42], [2.83, 4.57, 33.51], [-2.27, 10.38, 33.34], [5.39, 6.05, 33.34], [-1.0, 8.22, 32.3], [-3.55, 8.22, 32.3], [2.83, 6.05, 31.26], [2.83, 3.09, 31.26], [-2.31, 11.86, 31.1], [-2.3, 9.29, 30.14], [5.37, 7.14, 30.15], [-1.0, 11.86, 28.76], [4.11, 4.57, 28.71], [2.81, 6.96, 28.72], [-4.83, 9.46, 28.69], [5.37, 7.23, 27.24], [-2.27, 9.26, 27.15], [-2.17, 11.95, 26.33], [2.83, 3.13, 26.15], [2.83, 5.97, 26.23], [1.56, 8.22, 39.42], [4.11, 8.22, 39.42], [-4.82, 6.07, 38.38], [2.84, 10.37, 38.38], [0.28, 11.86, 38.32], [0.28, 9.31, 37.28], [-7.38, 7.12, 37.28], [1.55, 11.86, 35.9], [-3.55, 4.57, 35.9], [-4.83, 6.99, 35.87], [2.83, 9.45, 35.88], [-7.38, 7.14, 34.43], [0.28, 9.29, 34.42], [0.28, 11.86, 33.51], [2.83, 10.38, 33.34], [-4.83, 6.05, 33.34], [4.11, 8.22, 32.3], [1.56, 8.22, 32.3], [0.27, 13.34, 31.27], [0.27, 10.39, 31.27], [2.83, 11.87, 31.1], [2.84, 9.29, 30.17], [-4.83, 7.15, 30.16], [-3.55, 4.58, 28.73], [1.56, 11.86, 28.72], [0.24, 14.28, 28.73], [0.25, 9.44, 28.74], [-4.82, 7.08, 27.43], [2.87, 9.33, 27.44], [2.84, 11.85, 26.19], [0.3, 10.45, 26.32], [0.32, 13.31, 26.29], [6.67, 8.22, 39.42], [-6.1, 8.22, 39.42], [0.29, 6.07, 38.38], [0.29, 3.08, 38.38], [-2.27, 4.57, 38.32], [5.39, 9.31, 37.28], [-2.27, 7.12, 37.28], [-1.0, 4.58, 35.9], [1.56, 4.57, 35.9], [0.28, 6.99, 35.87], [0.28, 2.16, 35.88], [-2.28, 7.14, 34.43], [5.39, 9.29, 34.42], [-2.27, 4.57, 33.51], [0.28, 3.1, 33.34], [0.28, 6.05, 33.34], [-6.11, 8.22, 32.3], [6.67, 8.22, 32.3], [-2.26, 6.05, 31.27], [-2.26, 3.11, 31.29], [0.3, 4.57, 31.1], [0.3, 2.0, 30.15], [0.29, 7.14, 30.15], [1.55, 4.56, 28.71], [-1.0, 4.59, 28.76], [-2.24, 7.01, 28.72], [-2.23, 2.18, 28.78], [0.27, 7.21, 27.16], [0.28, 1.94, 27.18], [0.16, 4.57, 26.33], [-2.3, 3.09, 26.32], [-2.3, 6.0, 26.29]], "relaxed_positions_A": [[-0.95, 12.27, 6.66], [-0.95, 7.91, 6.93], [4.8, 6.36, 7.53], [-0.95, 10.14, 7.88], [-2.87, 11.37, 8.47], [-2.87, 8.55, 9.12], [-0.95, 13.25, 9.5], [-0.96, 10.4, 10.29], [-2.87, 11.76, 10.86], [-0.96, 8.08, 10.95], [4.79, 6.77, 11.59], [-2.87, 9.63, 12.32], [-0.96, 12.23, 12.66], [-0.96, 7.8, 13.41], [4.79, 6.47, 14.0], [-0.96, 10.11, 14.14], [-2.87, 11.45, 14.73], [-2.87, 8.58, 15.48], [-0.96, 13.28, 15.82], [-0.96, 10.41, 16.57], [-2.87, 11.75, 17.16], [-0.96, 8.11, 17.3], [4.79, 6.77, 17.89], [-2.87, 9.63, 18.64], [-0.96, 12.23, 18.98], [-0.97, 7.82, 19.73], [4.78, 6.47, 20.32], [-0.97, 10.11, 20.42], [-2.86, 11.42, 20.99], [-3.04, 8.6, 22.01], [-1.03, 13.39, 22.19], [-1.07, 10.48, 22.78], [-2.9, 11.92, 23.43], [-1.01, 8.28, 23.81], [2.97, 6.13, 24.31], [-3.44, 9.18, 25.66], [2.88, 4.98, 6.66], [-4.78, 7.91, 6.93], [0.97, 6.36, 7.53], [2.88, 2.85, 7.88], [0.96, 4.08, 8.47], [0.96, 1.27, 9.12], [2.88, 5.96, 9.5], [2.88, 3.11, 10.29], [0.96, 4.47, 10.86], [-4.79, 8.08, 10.95], [0.96, 6.77, 11.59], [0.96, 2.35, 12.32], [2.87, 4.94, 12.66], [-4.79, 7.8, 13.41], [0.96, 6.47, 14.0], [2.87, 2.82, 14.14], [0.96, 4.16, 14.73], [0.96, 1.3, 15.48], [2.87, 5.99, 15.82], [2.87, 3.13, 16.57], [0.96, 4.46, 17.16], [-4.79, 8.11, 17.3], [0.96, 6.77, 17.89], [0.96, 2.35, 18.64], [2.87, 4.94, 18.98], [-4.79, 7.84, 19.71], [0.97, 6.46, 20.32], [2.87, 2.85, 20.49], [0.94, 4.14, 21.0], [1.11, 1.31, 21.99], [2.87, 5.56, 21.87], [2.85, 3.12, 24.13], [0.98, 4.66, 23.43], [-4.81, 7.76, 24.09], [1.48, 7.21, 25.71], [1.48, 1.86, 25.67], [-4.79, 4.98, 6.66], [2.88, 7.91, 6.93], [0.97, 13.65, 7.53], [2.88, 10.14, 7.88], [0.96, 11.37, 8.47], [0.96, 8.55, 9.12], [-4.79, 5.96, 9.5], [2.88, 10.4, 10.29], [0.96, 11.76, 10.86], [2.88, 8.08, 10.95], [-6.7, 6.77, 11.59], [0.96, 9.63, 12.32], [-4.79, 4.94, 12.66], [2.87, 7.8, 13.41], [-6.7, 6.47, 14.0], [2.87, 10.11, 14.14], [0.96, 11.45, 14.73], [0.96, 8.58, 15.48], [-4.79, 5.99, 15.82], [2.87, 10.41, 16.57], [0.96, 11.75, 17.16], [2.87, 8.11, 17.3], [-6.7, 6.77, 17.89], [0.96, 9.63, 18.64], [-4.79, 4.94, 18.98], [2.87, 7.79, 19.71], [-6.69, 6.52, 20.32], [2.88, 10.08, 20.45], [0.95, 11.47, 20.89], [0.98, 8.54, 21.95], [-4.79, 6.01, 22.19], [2.88, 10.55, 22.77], [0.9, 11.77, 23.29], [2.87, 8.65, 24.2], [0.69, 13.89, 24.44], [0.71, 9.78, 24.56], [-0.95, 4.98, 6.66], [6.71, 7.91, 6.93], [-2.87, 6.36, 7.53], [-0.95, 2.85, 7.88], [-2.87, 4.08, 8.47], [4.79, 8.55, 9.12], [-0.95, 5.96, 9.5], [-0.96, 3.11, 10.29], [-2.87, 4.47, 10.86], [6.71, 8.08, 10.95], [-2.87, 6.77, 11.59], [4.79, 9.63, 12.32], [-0.96, 4.94, 12.66], [6.7, 7.8, 13.41], [-2.87, 6.47, 14.0], [-0.96, 2.82, 14.14], [-2.87, 4.16, 14.73], [4.79, 8.58, 15.48], [-0.96, 5.99, 15.82], [-0.96, 3.13, 16.57], [-2.87, 4.46, 17.16], [6.7, 8.11, 17.3], [-2.87, 6.77, 17.89], [4.79, 9.63, 18.64], [-0.96, 4.94, 18.98], [6.72, 7.81, 19.72], [-2.89, 6.52, 20.32], [-0.95, 2.82, 20.43], [-2.86, 4.19, 20.88], [4.79, 8.59, 21.9], [-0.89, 6.11, 22.21], [-0.83, 3.2, 22.78], [-2.81, 4.5, 23.28], [-0.94, 0.99, 23.79], [-2.65, 6.6, 24.45], [5.01, 9.78, 24.53], [-3.55, 8.21, 39.43], [-1.0, 8.21, 39.42], [5.39, 6.06, 38.39], [-2.27, 10.36, 38.39], [2.84, 4.57, 38.33], [-4.83, 9.31, 37.29], [2.84, 7.11, 37.29], [4.1, 4.57, 35.9], [-0.99, 11.85, 35.9], [5.39, 6.98, 35.88], [-2.28, 9.44, 35.88], [2.83, 7.14, 34.43], [-4.83, 9.29, 34.43], [2.83, 4.57, 33.52], [-2.28, 10.38, 33.35], [5.39, 6.04, 33.35], [-1.0, 8.21, 32.31], [-3.55, 8.21, 32.3], [2.83, 6.05, 31.27], [2.83, 3.08, 31.26], [-2.29, 11.85, 31.11], [-2.29, 9.28, 30.13], [5.37, 7.14, 30.13], [-1.0, 11.85, 28.76], [4.12, 4.57, 28.71], [2.83, 6.94, 28.72], [-4.83, 9.49, 28.69], [5.41, 7.19, 27.24], [-2.25, 9.26, 27.19], [-2.16, 11.9, 26.34], [2.85, 3.17, 26.14], [2.87, 5.95, 26.22], [1.56, 8.21, 39.43], [4.11, 8.21, 39.42], [-4.82, 6.06, 38.39], [2.84, 10.36, 38.39], [0.28, 11.85, 38.33], [0.28, 9.31, 37.29], [-7.38, 7.11, 37.29], [1.55, 11.86, 35.9], [-3.55, 4.57, 35.9], [-4.83, 6.98, 35.88], [2.83, 9.44, 35.88], [-7.38, 7.14, 34.43], [0.28, 9.29, 34.43], [0.28, 11.85, 33.52], [2.83, 10.38, 33.35], [-4.83, 6.04, 33.35], [4.11, 8.21, 32.31], [1.56, 8.21, 32.3], [0.26, 13.34, 31.28], [0.26, 10.37, 31.28], [2.83, 11.86, 31.11], [2.83, 9.28, 30.17], [-4.83, 7.15, 30.15], [-3.56, 4.57, 28.74], [1.57, 11.86, 28.74], [0.25, 14.26, 28.73], [0.27, 9.45, 28.75], [-4.84, 7.08, 27.47], [2.85, 9.34, 27.49], [2.84, 11.85, 26.2], [0.31, 10.44, 26.34], [0.31, 13.31, 26.29], [6.67, 8.21, 39.43], [-6.11, 8.21, 39.42], [0.29, 6.06, 38.39], [0.28, 3.07, 38.39], [-2.27, 4.57, 38.33], [5.39, 9.31, 37.29], [-2.27, 7.11, 37.29], [-1.0, 4.57, 35.9], [1.56, 4.57, 35.9], [0.28, 6.98, 35.88], [0.28, 2.16, 35.88], [-2.28, 7.14, 34.43], [5.39, 9.29, 34.43], [-2.28, 4.57, 33.52], [0.28, 3.09, 33.35], [0.28, 6.04, 33.35], [-6.11, 8.21, 32.31], [6.66, 8.21, 32.3], [-2.26, 6.06, 31.28], [-2.25, 3.08, 31.29], [0.29, 4.57, 31.1], [0.3, 1.99, 30.13], [0.3, 7.14, 30.13], [1.54, 4.56, 28.71], [-1.0, 4.58, 28.75], [-2.26, 6.98, 28.73], [-2.25, 2.17, 28.77], [0.26, 7.18, 27.2], [0.27, 1.96, 27.19], [0.13, 4.57, 26.32], [-2.31, 3.09, 26.33], [-2.31, 6.0, 26.31]], "largest_force_eV_per_A": 0.046}, "notes_on_the_results": {"warnings": ["The joined cell has rearranged, moving an atom of H in SrH₂ by 1.9 Å, and another search could end elsewhere.", "The crystals have begun to react or mix, and the values include that. These atoms have lost at least half of their shortest bonds to their own crystal, and are bonded to the other: 1 H of SrH₂ (from Sr to Nb)."]}, "run_times": ["structure search with the learned potential PET-MAD and D3 (240 atoms): 531 s on 16 vCPUs (AMD EPYC).", "r²SCAN+rVV10 potentials and edges of a bulk crystal in our DFT code (12 atoms): 6 s on 16 vCPUs (Intel Xeon).", "HSE06 band edges of a bulk crystal in our DFT code (12 atoms): 5 s on 16 vCPUs (AMD EPYC).", "r²SCAN+rVV10 relaxation of a slab in our DFT code, 7 runs (96 to 240 atoms): 93 to 1,169 s each on 16 vCPUs (AMD EPYC, Intel Xeon).", "r²SCAN+rVV10 single point of a slab in our DFT code, 3 runs (240 atoms): 365 to 641 s each on 60 vCPUs (AMD EPYC, Intel Xeon).", "r²SCAN+rVV10 single point of a slab in our DFT code, 4 runs (96 to 144 atoms): 110 to 244 s each on 16 vCPUs (AMD EPYC, Intel Xeon)."]}